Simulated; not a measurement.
{"material": "P4/mmm TiAl(101) on Pnma GdScO₃(110)", "family": "metals on semiconductors and insulators", "design": {"substrate": "GdScO3", "film": "TiAl", "fit": 1}, "method": "One abrupt interface between two stoichiometric slabs in vacuum, at 0 K, with the film strained to the substrate. Indices are on the axes of each space group's standard setting. Each crystal was relaxed beforehand in r²SCAN+rVV10 in VASP. The learned potential PET-MAD ranked its faces and endings, and with D3 chose the arrangement, and but for magnetic metals and some other magnets set the film's thinning and inner displacements and each slab's far face, which DFT holds as they are. r²SCAN+rVV10 in our DFT code (PAW, 480 eV, dipole correction) relaxed up to 6 Å on each side of the interface, and the same atoms of each slab alone, for up to three pairs of endings. The values are those of the pair with the highest work of separation less the cost of its two cuts, which is the potential's less what the bare slabs gain in DFT. Band edges are those of the unstrained bulk crystals in HSE06, plus any spin–orbit shift from r²SCAN in VASP, lined up by the atoms' potentials in each slab's middle, and followed to the interface along any field there.", "check_against_measurements": {"summary": "The barriers were compared with published measurements on 249 pairs, whatever face was measured and with a pair's two barriers related by its measured gap, and were 0.45 eV off for electrons and 0.53 for holes (root mean square), with the largest misses on wide gaps. Their differences between two substrates under one metal beat predicting none, though for electrons only narrowly without the gaps of over 5 eV, but those between two metals on one substrate didn't: they were 0.44 eV off against 0.38, though 70% of those measured at 0.2 eV or more had the right sign. The works were compared with those of 62 pairs, mostly from liquid drops on ceramics or glass and then raised by 28% (the median by which the solid metals' calculated surface energies exceed their liquids' measured surface tensions), and were 0.76 J/m² too high on average, most of all on nitrides, SiC and diamond, and their differences were worse than predicting none (1.04 against 0.54 J/m²). The dipole is unchecked. Where two metals' barriers were calculated to differ by 0.65 eV or more, the measured difference was typically a third of that, so a ranking of metals is the calculation's, and may not hold in real contacts. The 25 electron barriers that were calculated at 0.6 eV or less, with 1.5 eV or more for holes, were 0.5 eV too low on average. About a fifth of the library was added after this comparison: most of its magnets, ordered alloys and semimetals, every crystal of over 24 atoms, and those with Pr, Nd or a noble gas. Eleven electron barriers with those metals, seven of them Cr's, were then 0.77 eV off, or 0.43 without Cr on BN, which was 2.2 eV too low. Three more were stopped unfinished.", "properties": {"electron barrier": {"bar": "missed, with an error in a change of substrate of 0.63 eV, against a bar of 0.40 and 1.31 for predicting no change", "least_change_taken_as_resolved": "0.65 eV"}, "hole barrier": {"bar": "missed, with an error in a change of substrate of 0.80 eV, against a bar of 0.40 and 1.71 for predicting no change", "least_change_taken_as_resolved": "0.8 eV"}}, "failed": {"a barrier's change between two metals on one substrate": "an error of 0.44 eV, against a bar of 0.40 and 0.38 for predicting no change", "work of separation": "an error in a change of 1.04 J/m², against a bar of 0.45 and 0.54 for predicting no change"}}, "known_limit": "Against measurements of liquid metals on crystals with a gap, this method's works of separation did worse than predicting no change. They are those of ideal, clean faces, and can be many times the measured ones, above all on diamond, SiC and nitrides. Where our DFT code holds a lanthanide's 4f shell in the core, it uses pslibrary's PAW files with an added f projector. That projector was set by agreement with VASP, so a repeat in VASP isn't wholly independent.", "warnings": ["The 4f electrons of Gd are held in the core, as for a trivalent atom, by pslibrary's PAW files with an added f projector that was set by agreement with VASP.", "Nothing tests how far the two crystals would react in time, or whether this interface could be grown. Other faces, endings or oxygen contents can give very different values."], "caution": "Some of these results are doubtful; see the notes after them.", "substrate": {"formula": "GdScO3", "space_group": "Pnma", "lattice_lengths_A": [5.74, 7.91, 5.451], "face": "(110)", "cells_in_the_ending": 1, "outer_planes_before_relaxing": "O₂, GdO at 0.7 Å, Sc₂ at 1.4 Å, GdO at 2.1 Å (the cut goes through a plane of GdO₃, and leaves it partly filled, with O₂)", "on_the_relaxed_bare_face": "each element's outermost atom lies at a depth of 0.0 Å for O, 0.5 Å for Gd and 1.2 Å for Sc", "hse06_gap_eV": 6.28, "r2scan_rvv10_gap_without_spin_orbit_coupling_eV": 5.03, "spin_orbit_coupling_included": true, "bare_ionisation_energy_eV": 7.43, "bare_electron_affinity_eV": 1.15}, "film": {"formula": "TiAl", "space_group": "P4/mmm", "lattice_lengths_A": [2.806, 2.806, 4.061], "face": "(101)", "cells_in_the_ending": 1, "outer_planes_before_relaxing": "TiAl, TiAl at 2.3 Å", "on_the_relaxed_bare_face": "each element's outermost atom lies at a depth of 0.0 Å for Al and 0.1 Å for Ti", "note": "The lattice lengths are the unstrained crystal's, and the bare levels the strained film's.", "bare_work_function_eV": 4.39}, "fit": "4 cells of TiAl(101) on 1 of GdScO₃(110), with [010] along [001], in 53.3 Å² and 120 atoms; the film is strained by −1.0% and −2.9% in the plane and +1.0% along its normal", "values": {"electron_barrier_eV": 1.87, "hole_barrier_eV": 4.41, "work_of_separation_J_per_m2": 2.02, "shortest_distance_across_A": 1.9, "interface_dipole_eV": 1.37}, "standard_errors": {"work_of_separation_J_per_m2": 0.06, "electron_barrier_eV": 0.04, "hole_barrier_eV": 0.04, "interface_dipole_eV": 0.81, "shortest_distance_across_A": 0.01}, "definitions": {"electron_barrier_eV": "The substrate's conduction edge less the Fermi level.", "hole_barrier_eV": "The Fermi level less the substrate's valence edge.", "work_of_separation_J_per_m2": "The energy to part the interface into two relaxed slabs, with the film still strained.", "shortest_distance_across_A": "The shortest distance between an atom of the substrate and one of the film.", "interface_dipole_eV": "How far joining raises the film's levels against the substrate's, from where a common vacuum level puts them.", "standard_errors": "Rough allowances for tied endings, a field in a slab, charge in r²SCAN's bands or a semimetal's gap on the k-mesh. They aren't statistical, and leave out the method's own error."}, "search": ["the learned potential PET-MAD, with D3's dispersion, relaxed 32 placings of 2 pairs of endings, and has a work of separation of 2.14 J/m² for this one", "GdScO₃ ends, before relaxing and in one cell of its face, in O₂, GdO at 0.7 Å, Sc₂ at 1.4 Å, GdO at 2.1 Å (the cut goes through a plane of GdO₃, and leaves it partly filled, with O₂)", "TiAl ends, before relaxing and in one cell of its face, in TiAl, TiAl at 2.3 Å", "TiAl's (101) is (111) on the fcc-like axes that are often used for it", "the potential has no spin, and was given Y in place of Gd"], "other_endings": ["in the same DFT with GdScO₃ ending in Gd, O₂ at 0.4 Å, O at 0.9 Å, Sc₂ at 1.5 Å (the cut goes through a plane of GdO₄, and leaves it partly filled, with O₂), which ranks 0.02 J/m² behind: electron barrier 1.95 eV, hole barrier 4.33 eV, dipole +3.00 eV and work of separation 1.90 J/m², with a bare ionisation energy of 5.73 eV for GdScO₃ and Ti–O nearest across (its joined cell's furthest atom, of Gd, moved 1.03 Å)", "another pair of endings ties with the first, in this ranking or in the potential's alone, so its values could have come first"], "bonding": "shortest distance across 1.90 Å (Ti–O, the film's atom first); contacts within 1.17 times their covalent radii and 0.7 Å of both atoms' shortest: Ti–O 9.4 per nm² at 1.90–2.30 Å, Al–O 1.9 per nm² at 1.91 Å, Al–Gd 1.9 per nm² at 2.81 Å, Ti–Sc 1.9 per nm² at 3.17 Å, Al–Sc 1.9 per nm² at 3.30 Å", "structure": {"cell_A": [[5.451, 0.0, 0.0], [0.0, 9.773, 0.0], [0.0, 0.0, 43.2]], "symbols": "O O Gd O Sc Sc O Gd O O O O Gd O Sc Sc O Gd O O O O Gd O Sc Sc O Gd O O O O Gd O Sc Sc O Gd O O O O Gd O Sc Sc O Gd O O O O Gd O Sc Sc O Gd O O O O Gd O Sc Sc O Gd O O O O Gd O Sc Sc O Gd O O Ti Al Ti Al Ti Al Ti Al Ti Al Ti Al Ti Al Ti Al Ti Al Ti Al Ti Al Ti Al Ti Al Ti Al Ti Al Ti Al Ti Al Ti Al Ti Al Ti Al", "substrate_atoms": 80, "positions_from_the_learned_potential_A": [[0.71, 5.68, 6.71], [3.46, 7.31, 7.24], [2.66, 5.28, 7.28], [3.91, 3.26, 7.43], [2.58, 2.1, 8.25], [5.28, 6.84, 7.96], [1.36, 0.52, 8.46], [2.69, 8.53, 8.94], [1.79, 3.82, 8.92], [4.29, 5.5, 9.19], [1.56, 6.65, 9.29], [4.81, 8.36, 9.46], [5.11, 3.49, 9.34], [3.84, 1.46, 9.66], [0.12, 0.34, 10.21], [2.61, 5.22, 10.38], [1.7, 9.03, 10.94], [0.07, 7.07, 11.19], [0.76, 2.15, 11.1], [3.74, 3.74, 11.38], [1.03, 5.05, 11.62], [3.4, 6.63, 11.72], [2.86, 1.69, 11.77], [4.42, 9.54, 12.01], [2.73, 8.43, 12.6], [0.0, 3.54, 12.6], [1.04, 7.36, 13.2], [2.63, 5.35, 13.48], [2.05, 0.43, 13.52], [4.41, 2.1, 13.73], [1.68, 3.3, 13.81], [4.77, 4.97, 14.01], [5.35, 0.05, 14.06], [3.77, 7.81, 14.33], [0.0, 6.74, 14.93], [2.73, 1.86, 14.93], [1.68, 5.67, 15.53], [0.1, 3.67, 15.8], [0.68, 8.52, 15.85], [3.77, 0.41, 16.05], [1.04, 1.62, 16.13], [3.41, 3.28, 16.33], [2.83, 8.13, 16.38], [4.41, 6.13, 16.65], [2.73, 5.06, 17.25], [0.0, 0.17, 17.25], [1.04, 3.99, 17.85], [2.63, 1.98, 18.12], [2.05, 6.83, 18.17], [4.41, 8.5, 18.37], [1.68, 9.7, 18.45], [4.77, 1.6, 18.65], [5.35, 6.45, 18.7], [3.77, 4.44, 18.97], [0.0, 3.37, 19.57], [2.73, 8.26, 19.57], [1.68, 2.29, 20.19], [0.12, 0.33, 20.43], [0.67, 5.19, 20.49], [3.72, 6.77, 20.69], [1.02, 8.05, 20.83], [3.45, 9.67, 21.02], [2.81, 4.72, 20.93], [4.39, 2.87, 21.29], [2.79, 1.68, 21.93], [5.38, 6.58, 21.81], [1.11, 0.6, 22.57], [2.5, 8.38, 22.7], [2.02, 3.46, 22.75], [4.34, 5.14, 23.05], [1.59, 6.34, 23.13], [4.63, 8.02, 23.3], [5.37, 3.12, 23.31], [4.04, 1.36, 23.55], [5.3, 9.76, 24.19], [2.54, 4.86, 24.12], [1.6, 8.61, 24.69], [5.4, 6.56, 24.82], [0.81, 4.45, 25.19], [3.57, 5.36, 25.81], [4.79, 0.7, 36.36], [0.7, 3.13, 36.49], [4.79, 4.01, 34.06], [0.71, 1.56, 34.08], [4.79, 2.42, 31.75], [0.7, 9.75, 31.75], [4.79, 0.88, 29.45], [0.71, 3.29, 29.34], [4.83, 4.21, 26.98], [0.68, 1.7, 26.96], [4.79, 5.59, 36.36], [0.7, 8.02, 36.49], [4.79, 8.89, 34.06], [0.71, 6.45, 34.08], [4.79, 7.31, 31.75], [0.7, 4.87, 31.75], [4.79, 5.73, 29.46], [0.71, 8.23, 29.53], [4.76, 9.09, 27.3], [0.76, 6.74, 27.5], [2.06, 0.7, 36.36], [3.43, 3.13, 36.49], [2.07, 4.01, 34.06], [3.43, 1.56, 34.08], [2.07, 2.42, 31.75], [3.43, 9.75, 31.75], [2.07, 0.84, 29.32], [3.43, 3.28, 29.32], [2.05, 4.26, 27.02], [3.44, 1.77, 26.91], [2.06, 5.59, 36.36], [3.43, 8.02, 36.49], [2.07, 8.89, 34.06], [3.43, 6.45, 34.08], [2.07, 7.31, 31.75], [3.43, 4.87, 31.75], [2.09, 5.68, 29.51], [3.4, 8.19, 29.46], [1.97, 9.02, 26.48], [3.41, 6.7, 27.2]], "relaxed_positions_A": [[0.71, 5.68, 6.71], [3.46, 7.31, 7.24], [2.66, 5.28, 7.28], [3.91, 3.26, 7.43], [2.58, 2.1, 8.25], [5.28, 6.84, 7.96], [1.36, 0.52, 8.46], [2.69, 8.53, 8.94], [1.79, 3.82, 8.92], [4.29, 5.5, 9.19], [1.56, 6.65, 9.29], [4.81, 8.36, 9.46], [5.11, 3.49, 9.34], [3.84, 1.46, 9.66], [0.12, 0.34, 10.21], [2.61, 5.22, 10.38], [1.7, 9.03, 10.94], [0.07, 7.07, 11.19], [0.76, 2.15, 11.1], [3.74, 3.74, 11.38], [1.03, 5.05, 11.62], [3.4, 6.63, 11.72], [2.86, 1.69, 11.77], [4.42, 9.54, 12.01], [2.73, 8.43, 12.6], [0.0, 3.54, 12.6], [1.04, 7.36, 13.2], [2.63, 5.35, 13.48], [2.05, 0.43, 13.52], [4.41, 2.1, 13.73], [1.68, 3.3, 13.81], [4.77, 4.97, 14.01], [5.35, 0.05, 14.06], [3.77, 7.81, 14.33], [0.0, 6.74, 14.93], [2.73, 1.86, 14.93], [1.68, 5.67, 15.53], [0.1, 3.67, 15.8], [0.68, 8.52, 15.85], [3.77, 0.41, 16.05], [1.04, 1.62, 16.13], [3.41, 3.28, 16.33], [2.83, 8.13, 16.38], [4.41, 6.13, 16.65], [2.73, 5.06, 17.25], [0.0, 0.17, 17.25], [1.04, 3.99, 17.85], [2.63, 1.98, 18.12], [2.05, 6.83, 18.17], [4.41, 8.5, 18.37], [1.68, 9.7, 18.45], [4.77, 1.6, 18.65], [5.35, 6.45, 18.7], [3.77, 4.44, 18.97], [0.0, 3.37, 19.57], [2.73, 8.26, 19.57], [1.68, 2.32, 20.19], [0.11, 0.34, 20.5], [0.67, 5.16, 20.49], [3.75, 6.79, 20.66], [1.03, 8.03, 20.8], [3.4, 9.69, 20.96], [2.82, 4.72, 21.0], [4.42, 2.81, 21.29], [2.78, 1.68, 21.96], [5.4, 6.56, 21.84], [1.1, 0.61, 22.61], [2.52, 8.4, 22.74], [2.04, 3.43, 22.8], [4.36, 5.11, 23.04], [1.65, 6.29, 23.07], [4.68, 8.01, 23.25], [5.37, 3.05, 23.41], [4.0, 1.22, 23.5], [5.3, 9.72, 24.29], [2.57, 4.84, 24.15], [1.55, 8.55, 24.72], [5.45, 6.57, 24.85], [0.86, 4.45, 25.24], [3.6, 5.32, 25.83], [4.8, 0.65, 36.41], [0.71, 3.08, 36.53], [4.8, 3.96, 34.1], [0.72, 1.51, 34.13], [4.8, 2.37, 31.8], [0.72, 9.7, 31.8], [4.8, 0.85, 29.49], [0.74, 3.23, 29.36], [4.86, 4.13, 26.99], [0.7, 1.62, 27.0], [4.8, 5.54, 36.41], [0.71, 7.97, 36.53], [4.8, 8.84, 34.1], [0.72, 6.4, 34.13], [4.8, 7.26, 31.8], [0.72, 4.82, 31.8], [4.8, 5.7, 29.49], [0.72, 8.17, 29.56], [4.78, 9.01, 27.34], [0.81, 6.68, 27.54], [2.08, 0.65, 36.41], [3.44, 3.08, 36.53], [2.08, 3.96, 34.1], [3.44, 1.51, 34.13], [2.08, 2.37, 31.8], [3.44, 9.7, 31.8], [2.09, 0.78, 29.34], [3.45, 3.23, 29.35], [2.08, 4.16, 27.03], [3.46, 1.68, 26.92], [2.08, 5.54, 36.41], [3.44, 7.97, 36.53], [2.08, 8.84, 34.1], [3.44, 6.4, 34.13], [2.08, 7.26, 31.8], [3.44, 4.82, 31.8], [2.1, 5.62, 29.58], [3.41, 8.13, 29.49], [2.0, 8.96, 26.52], [3.43, 6.62, 27.22]], "largest_force_eV_per_A": 0.026}, "notes_on_the_results": {"warnings": ["GdScO₃'s bare levels, and so the dipole, are those of its partly filled plane, and may be far from a real surface's. So may the line-up, where the crystals hardly bond."]}, "run_times": ["structure search with the learned potential PET-MAD and D3 (120 atoms): 357 s on 16 vCPUs (AMD EPYC).", "r²SCAN+rVV10 potentials and edges of a bulk crystal in our DFT code (20 atoms): 10 s on 16 vCPUs (AMD EPYC).", "HSE06 band edges of a bulk crystal in our DFT code (20 atoms): 62 s on 60 vCPUs (AMD EPYC).", "r²SCAN+rVV10 relaxation of a slab in our DFT code, 4 runs (80 to 120 atoms): 241 to 2,328 s each on 16 vCPUs (AMD EPYC).", "r²SCAN+rVV10 single point of a slab in our DFT code, 4 runs (80 to 120 atoms): 248 to 880 s each on 16 vCPUs (AMD EPYC, Intel Xeon).", "r²SCAN+rVV10 relaxation of a slab in our DFT code (40 atoms): 33 s on 16 vCPUs (AMD EPYC).", "r²SCAN+rVV10 single point of a slab in our DFT code (40 atoms): 25 s on 16 vCPUs (AMD EPYC)."]}